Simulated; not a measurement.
{"formula": "La6ZnGe2S14", "space_group": "P3", "property": "elastic stiffness", "method": {"name": "r²SCAN, from the stresses under strains of about 1% with the atoms relaxed, at 0 K", "program": "dft", "known_error": "In our tests of r²SCAN on semiconductors and insulators without moments, the bulk modulus was typically 6% from the measured one (167 crystals), and the shear modulus 4%, mostly too high (57)."}, "notes": ["The constants are the independent ones, in Voigt's notation, with x along a and y in the plane of a and b.", "The first three moduli are a polycrystal's, as Hill's means of Reuss's and Voigt's bounds, and they give the sound speeds and the Debye temperature. The hydrostatic bulk modulus is a single crystal's, in the limit of zero pressure. The minimum conductivity is Cahill's estimate of what vibrations alone would carry in the same solid fully disordered, at high temperature, and isn't the crystal's.", "An elastically stable crystal can still have unstable vibrations.", "The remaining notes are on the crystal's structure and ground state.", "The gap in r²SCAN is typically 20 to 30% too narrow, by our tests."], "structure": {"cell": {"a": 10.365, "c": 5.853}, "sites": [["La", "3d", 0.125, 0.3547, 0], ["La", "3d", 0.357, 0.2301, 0.4952], ["Zn", "1a", 0, 0, 0.7433], ["Ge", "1b", "1/3", "2/3", 0.4188], ["Ge", "1c", "2/3", "1/3", 0.91], ["S", "1b", "1/3", "2/3", 0.7905], ["S", "1c", "2/3", "1/3", 0.2827], ["S", "3d", 0.0868, 0.2418, 0.5277], ["S", "3d", 0.1082, 0.5868, 0.2696], ["S", "3d", 0.2442, 0.159, 1.0015], ["S", "3d", 0.522, 0.1077, 0.7632]], "relaxed_in": "r²SCAN", "starting_structure": "a guess, made by putting other elements into another crystal's structure, and relaxing or resizing it with learned potentials"}, "values": {"bulk_modulus_GPa": 63.3, "shear_modulus_GPa": 30.4, "young_modulus_GPa": 78.6, "poisson_ratio": 0.29, "elastically_stable": true, "elastic_constants_GPa": {"C11": 101, "C12": 44.1, "C13": 46.5, "C33": 94.7, "C44": 36.6, "C14": -3.4, "C15": 2.2}, "density_g_per_cm3": 4.55, "hydrostatic_bulk_modulus_GPa": 63.3, "bulk_modulus_bounds_GPa": [63.3, 63.4], "shear_modulus_bounds_GPa": [29.8, 30.9], "universal_anisotropy_index": 0.19, "bulk_over_shear_modulus": 2.08, "young_moduli_along_x_y_z_GPa": [71.4, 71.4, 64.9], "linear_compressibilities_along_x_y_z_per_TPa": [5.13, 5.13, 5.52], "longitudinal_sound_speed_km_per_s": 4.78, "transverse_sound_speed_km_per_s": 2.58, "mean_sound_speed_km_per_s": 2.88, "debye_temperature_K": 299, "minimum_lattice_thermal_conductivity_W_per_m_K": 0.67}, "ground_state": {"method": "r²SCAN", "program": "dft", "energy_above_hull_meV_per_atom": 0, "magnetic_order": "none"}, "run_times": {"this_property": ["r²SCAN relaxation in a fixed cell for the elastic constants, 5 runs (23 atoms, 36 k-points): from 26 s (3 steps) to 94 s (6 steps) on 16 vCPUs (AMD EPYC), summing to 5.2 min."]}}